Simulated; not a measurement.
{"series": "Adsorption of the hydrides of Ge, As, Se and Br on amorphous Al₂O₃ with 7.2 OH per nm²", "what_changes": "the element", "about": "These values are gathered from the members' own records, and the series may have further members that aren't given here. A pair of members is compared in the methods that have both. The methods disagree on it if two put it in opposite orders, each by more than any stated margin, and it's otherwise too close to tell if one is within that margin. Signs are counted likewise. A percentage is null where the mean size is within the margin. Agreement between methods doesn't show that they're right.", "quantities": [{"quantity": "adsorption energy, in eV", "methods_and_checks": ["Plane-wave PAW DFT, with one adsorbate in a periodic slab's cell. A learned potential proposed the poses, r²SCAN+rVV10 relaxed the best, and the other functionals took its lowest structure, which they relaxed again on metals and left as it was elsewhere, so another form may be lower in them. Each value is for the lowest structure found in which the adsorbate stays whole, counted from the clean slab and the free adsorbate, and is negative for binding. A member that reacted in every start, or in effect in its lowest structure, is missing. Reactions weren't searched for and no barrier was calculated, so a member with no remark on a lower product may be only metastable too. Members can also differ in their cell, as each one's coverage shows, and unlike surfaces in their slab's thickness and in how fully they're ended."], "members": [{"member": "GeH4", "note": "0.9 per nm²; no bond to the surface; counted from a metastable form of the clean slab; its class is unchecked against measurements", "r²SCAN+rVV10": -0.4, "rev-vdW-DF2": -0.33, "RPBE-D3": -0.37, "HSE06-D3": -0.47, "ωB97M-V": -0.45}, {"member": "AsH3", "note": "0.9 per nm²; no bond to the surface; counted from a metastable form of the clean slab; its class is unchecked against measurements", "r²SCAN+rVV10": -0.4, "rev-vdW-DF2": -0.34, "RPBE-D3": -0.37, "HSE06-D3": -0.48, "ωB97M-V": -0.41}, {"member": "H2Se", "note": "0.9 per nm²; hydrogen-bonded; counted from a metastable form of the clean slab; its class is unchecked against measurements", "r²SCAN+rVV10": -0.58, "rev-vdW-DF2": -0.55, "RPBE-D3": -0.57, "HSE06-D3": -0.64, "ωB97M-V": -0.48}, {"member": "HBr", "note": "0.9 per nm²; hydrogen-bonded; counted from a metastable form of the clean slab; the search also met a lower product of a reaction, at -1.45 eV in r²SCAN+rVV10; its class is unchecked against measurements", "r²SCAN+rVV10": -0.52, "rev-vdW-DF2": -0.47, "RPBE-D3": -0.5, "HSE06-D3": -0.54, "ωB97M-V": -0.44}], "agreement": {"margin": 0.05, "all methods": {"on_each_member's_sign": {"agree": 4, "disagree": 0}, "on_each_pair's_order": {"agree": 1, "disagree": 0, "too_close_to_tell": 5}}, "rev-vdW-DF2 against r²SCAN+rVV10": {"on_each_member's_sign": {"agree": 4, "disagree": 0}, "on_each_pair's_order": {"agree": 5, "disagree": 0, "too_close_to_tell": 1}, "mean_difference": 0.0525, "mean_absolute_difference_as_percent_of_the_mean_size": 11.1, "mean_absolute_difference_in_changes_between_members_as_percent_of_their_mean_size": 19.7}, "RPBE-D3 against r²SCAN+rVV10": {"on_each_member's_sign": {"agree": 4, "disagree": 0}, "on_each_pair's_order": {"agree": 5, "disagree": 0, "too_close_to_tell": 1}, "mean_difference": 0.0225, "mean_absolute_difference_as_percent_of_the_mean_size": 4.7, "mean_absolute_difference_in_changes_between_members_as_percent_of_their_mean_size": 10.6}, "HSE06-D3 against r²SCAN+rVV10": {"on_each_member's_sign": {"agree": 4, "disagree": 0}, "on_each_pair's_order": {"agree": 5, "disagree": 0, "too_close_to_tell": 1}, "mean_difference": -0.0575, "mean_absolute_difference_as_percent_of_the_mean_size": 12.1, "mean_absolute_difference_in_changes_between_members_as_percent_of_their_mean_size": 28.8}, "ωB97M-V against r²SCAN+rVV10": {"on_each_member's_sign": {"agree": 4, "disagree": 0}, "on_each_pair's_order": {"agree": 1, "disagree": 0, "too_close_to_tell": 5}, "mean_difference": 0.03, "mean_absolute_difference_as_percent_of_the_mean_size": 12.6, "mean_absolute_difference_in_changes_between_members_as_percent_of_their_mean_size": 81.8}}}]}